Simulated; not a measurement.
{"formula": "Fr5AgSb2", "space_group": "R-3m", "property": "orbital make-up of the electronic states", "method": {"name": "r²SCAN+rVV10, with Löwdin's projections of the states", "program": "our DFT code", "known_error": "In our tests on 61 crystals, our DFT code and VASP agreed within 0.05 eV on a centre and 1 point on a share nine times in ten, but another choice of orbitals often changes a share by 10 to 60% of itself, and typically moves a centre by 0.1 eV, or by 0.3 for an early metal's d and 0.7 for a metal's p."}, "notes": ["Our DFT code projects the states on free atoms' orbitals, made orthogonal by Löwdin's method, and our own script averages over energy, so counts and shares are approximate.", "A shell's centre is the mean energy of the middle 80% of its filled states, over all its element's atoms, and its marks are the means around their 10% and 90% points. Its count includes its share of the bonds, so a formally empty shell has one too.", "Energies are from the valence-band top, and states are counted down to −12 eV, or −17 for Sb 5s and Sb 5p. A shell may have gaps between its marks, so its centre is a mean and needn't be a level. Weight in a distant band can pull a mark far out, and the centre too.", "The shares of the highest filled and the lowest empty state are means over any states that are degenerate with them. Those within 0.3 eV can differ, since a flatter band nearby can outweigh that state.", "These states are calculated without spin–orbit coupling, which would split Sb 5p.", "The remaining notes are on the crystal's structure and ground state.", "Nearly all the compounds of Fr from which the hull is built are copies of like elements' compounds, so a missing competing phase is likelier than usual.", "Without spin–orbit coupling, a narrow gap in r²SCAN+rVV10 of a compound of Sb, Te, Hg or Tl can be too wide as well as too narrow."], "caution": "Some of these results are doubtful; see the notes after them.", "structure": {"cell": {"a": 6.543, "c": 30.42}, "sites": [["Fr", "3a", 0, 0, 0], ["Fr", "6c", 0, 0, 0.1374], ["Fr", "6c", 0, 0, 0.2828], ["Ag", "3b", 0, 0, 0.5], ["Sb", "6c", 0, 0, 0.4121]], "relaxed_in": "r²SCAN+rVV10", "starting_structure": "a guess, made by putting other elements into another crystal's structure, with its cell estimated from like compounds, by learned potentials and a fit to DFT's volumes"}, "values": {"filled_shells": {"Ag 4d": {"electrons_per_atom": 9.9, "centre_eV": -4.14, "lower_mark_eV": -4.3, "upper_mark_eV": -4.0}, "Sb 5s": {"electrons_per_atom": 1.8, "centre_eV": -7.83, "lower_mark_eV": -9.2, "upper_mark_eV": -6.4}, "Sb 5p": {"electrons_per_atom": 4.6, "centre_eV": -0.77, "lower_mark_eV": -2.5, "upper_mark_eV": -0.3}}, "shares_within_0.3_eV_of_the_valence_band_top_percent": {"Sb 5p": 82, "Ag 4d": 4, "the rest": 14}, "shares_within_0.3_eV_of_the_conduction_band_bottom_percent": {"Sb 5s": 20, "Sb 5p": 9, "Ag 4d": 2, "the rest": 68}, "shares_of_the_highest_filled_state_percent": {"Sb 5p": 89, "Ag 4d": 4, "the rest": 8}, "shares_of_the_lowest_empty_state_percent": {"Sb 5s": 23, "Ag 4d": 3, "Sb 5p": 2, "the rest": 73}}, "ground_state": {"method": "r²SCAN+rVV10", "program": "our DFT code", "energy_above_hull_meV_per_atom": 0, "magnetic_order": "none"}, "notes_on_the_results": {"notes": ["The rest of the states lies in shells that aren't named, such as most elements' outer s, or in no orbital, as between the atoms. At the conduction-band bottom it is so large that the named shells are a poor description. Most metals' empty p shells aren't projected on, so their neighbours' counts and shares take in part of that weight."]}, "run_times": {"this_property": ["Our DFT code, r²SCAN+rVV10 single point with density of states (8 atoms, 6×6×6 k-mesh, 10×10×10 k-mesh for the density of states): 74 s on 16 vCPUs (Intel Xeon)."]}}